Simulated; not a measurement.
{"series": "Adsorption of SiH2(NHtBu)2 on β-Ga₂O₃(010)", "what_changes": "how the surface is ended", "about": "These values are gathered from the members' own records, and the series may have further members that aren't given here. A pair of members is compared in the methods that have both. The methods disagree on it if two put it in opposite orders, each by more than any stated margin, and it's otherwise too close to tell if one is within that margin. Signs are counted likewise. A percentage is null where the mean size is within the margin. Agreement between methods doesn't show that they're right.", "quantities": [{"quantity": "adsorption energy, in eV", "methods_and_checks": ["Plane-wave PAW DFT, with one adsorbate in a periodic slab's cell. A learned potential proposed the poses, r²SCAN+rVV10 relaxed the best, and the other functionals took its lowest structure, which they relaxed again on metals and left as it was elsewhere, so another form may be lower in them. Each value is for the lowest structure found in which the adsorbate stays whole, counted from the clean slab and the free adsorbate, and is negative for binding. A member that reacted in every start, or in effect in its lowest structure, is missing. Reactions weren't searched for and no barrier was calculated, so a member with no remark on a lower product may be only metastable too. Members can also differ in their cell, as each one's coverage shows, and unlike surfaces in their slab's thickness and in how fully they're ended."], "members": [{"member": "bare β-Ga₂O₃(010)", "note": "0.5 per nm²; Si bonded to the surface's O at 1.67 Å, with 1 Ga–O bond of the slab opened; counted from a metastable form of the clean slab; the search also met a lower product of a reaction, at -3.71 eV in r²SCAN+rVV10; its class is unchecked against measurements", "r²SCAN+rVV10": -3.5, "rev-vdW-DF2": -3.12, "RPBE-D3": -2.99, "HSE06-D3": -3.58, "ωB97M-V": -3.61}, {"member": "fluorinated β-Ga₂O₃(010), with 2.9 terminal F and 8.7 bridging F per nm²", "note": "0.5 per nm²; N bonded to the surface's Ga at 2.00 Å, hydrogen-bonded, with 1 Ga–F bond of the slab opened; counted from a metastable form of the clean slab; the search also met a lower product of a reaction, at -3.22 eV in r²SCAN+rVV10; its class is unchecked against measurements", "r²SCAN+rVV10": -2.43, "rev-vdW-DF2": -2.03, "RPBE-D3": -1.77, "HSE06-D3": -2.31, "ωB97M-V": -2.4}, {"member": "hydroxylated β-Ga₂O₃(010), with 5.8 terminal OH and 5.8 bridging OH per nm²", "note": "0.5 per nm²; hydrogen-bonded; counted from a metastable form of the clean slab; its class is unchecked against measurements", "r²SCAN+rVV10": -1.17, "rev-vdW-DF2": -0.95, "RPBE-D3": -1.02, "HSE06-D3": -1.17, "ωB97M-V": -1.18}], "agreement": {"margin": 0.05, "all methods": {"on_each_member's_sign": {"agree": 3, "disagree": 0}, "on_each_pair's_order": {"agree": 3, "disagree": 0}}, "rev-vdW-DF2 against r²SCAN+rVV10": {"on_each_member's_sign": {"agree": 3, "disagree": 0}, "on_each_pair's_order": {"agree": 3, "disagree": 0}, "mean_difference": 0.333, "mean_absolute_difference_as_percent_of_the_mean_size": 14.1, "mean_absolute_difference_in_changes_between_members_as_percent_of_their_mean_size": 7.7}, "RPBE-D3 against r²SCAN+rVV10": {"on_each_member's_sign": {"agree": 3, "disagree": 0}, "on_each_pair's_order": {"agree": 3, "disagree": 0}, "mean_difference": 0.44, "mean_absolute_difference_as_percent_of_the_mean_size": 18.6, "mean_absolute_difference_in_changes_between_members_as_percent_of_their_mean_size": 21.9}, "HSE06-D3 against r²SCAN+rVV10": {"on_each_member's_sign": {"agree": 3, "disagree": 0}, "on_each_pair's_order": {"agree": 3, "disagree": 0}, "mean_difference": 0.0133, "mean_absolute_difference_as_percent_of_the_mean_size": 2.8, "mean_absolute_difference_in_changes_between_members_as_percent_of_their_mean_size": 8.6}, "ωB97M-V against r²SCAN+rVV10": {"on_each_member's_sign": {"agree": 3, "disagree": 0}, "on_each_pair's_order": {"agree": 3, "disagree": 0}, "mean_difference": -0.03, "mean_absolute_difference_as_percent_of_the_mean_size": 2.1, "mean_absolute_difference_in_changes_between_members_as_percent_of_their_mean_size": 6.0}}}]}